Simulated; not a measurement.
{"series": "Pairs of a vacancy of O with a defect on a site of Zr in monoclinic ZrO2, at the charge +2", "what_changes": "the partner", "about": "These values are gathered from the members' own records, and the series may have further members that aren't given here. A pair of members is compared in the methods that have both. The methods disagree on it if two put it in opposite orders, each by more than any stated margin, and it's otherwise too close to tell if one is within that margin. Signs are counted likewise. A percentage is null where the mean size is within the margin. Agreement between methods doesn't show that they're right.", "quantities": [{"quantity": "the relaxation volume with the Fermi level tied to the conduction band's edge, in Å³", "methods_and_checks": ["Plane-wave PAW DFT, from supercells' stresses, with each method on its own lattice. Against measurements, and as a share of their mean size, HSE06 missed the volumes of 12 dopants in Si, Ge, GaAs and diamond by 20% on average, the pressure shifts of 16 levels in Si, Ge, GaAs and InP by 19%, and the traceless dipoles of 6 defects in Si and diamond by 26%, with every clear sign right. Most of those levels' shifts are largely the band's own. No other host was checked, and so no oxide or nitride."], "members": [{"member": "Ga on a site of Zr", "HSE06": -3.0, "DD-r²SCAN": -2.9, "r²SCAN": -4.0}, {"member": "Ge on a site of Zr", "HSE06": -3.4, "DD-r²SCAN": -2.8, "r²SCAN": -3.2}, {"member": "Si on a site of Zr", "note": "This volume depends on the supercell, as a larger one changed it by +0.7 Å³ in r²SCAN, or 6% of the host's volume per atom."}, {"member": "Ti on a site of Zr", "HSE06": -5.8, "DD-r²SCAN": -5.6, "r²SCAN": -5.6}]}]}